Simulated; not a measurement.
{"material": "amorphous Ge₁₅Si₁₂Ga₅Te₆₈", "family": "chalcogenide glasses", "design": {"Ge": 15, "As": 0, "Sb": 0, "Si": 12, "Ga": 5, "chalcogens": {"Te": 100}}, "nominal_atomic_percent": {"Ge": 15, "Si": 12, "Ga": 5, "Te": 68.0}, "method": "One small cell of this glass, which a learned potential quenched from the melt. r²SCAN-D3 in the DFT code relaxed the atoms without spin, in a cell whose volume the potential had set, and HSE06 was run on the result. A gap lies between a cell's highest filled and lowest empty levels at Γ. The gap without tail states leaves about four orbitals per hundred atoms out of each band. The formation energy is from the elements' crystals, with no correction. The quench is many orders of magnitude faster than any real melt's, and the glass has no hydrogen or pores, so a deposited film may be denser or lighter. This composition may crystallise or unmix when it is really melted. In tests r²SCAN-D3 lowered the potential's resting cells by 20 to 75 meV/atom, so the potential's structures are approximate.", "check_against_measurements": "None of these values has been checked against measurements.", "atoms_in_the_cell": {"Ga": 4, "Ge": 12, "Si": 10, "Te": 55}, "shows_crystalline_order": false, "formation_energy_ev_per_atom": 0.005, "r2scan_gap_ev": 0.363, "r2scan_gap_without_tail_states_ev": 0.943, "hse06_gap_ev": 0.543, "hse06_gap_without_tail_states_ev": 1.294, "relaxation": {"converged": true, "steps": 12, "energy_change_ev": -1.878, "largest_force_left_ev_per_angstrom": 0.046}, "structure_from_the_learned_potential": {"cubic_cell_side_angstrom": 14.185, "positions_angstrom": {"Ga": [[10.382, 1.86, 6.627], [10.916, 1.792, 10.699], [0.205, 6.133, 2.645], [13.218, 7.429, 10.548]], "Ge": [[11.693, 2.34, 0.71], [0.15, 13.633, 9.906], [8.405, 3.894, 8.163], [6.047, 1.184, 6.63], [12.401, 10.915, 6.872], [0.268, 11.914, 7.953], [11.584, 13.879, 3.531], [3.548, 1.993, 11.049], [5.531, 14.049, 12.742], [2.323, 10.541, 7.542], [1.365, 10.148, 11.288], [0.567, 1.244, 1.852]], "Si": [[6.994, 10.337, 13.095], [7.058, 8.82, 9.535], [8.903, 12.962, 0.427], [6.694, 7.06, 2.581], [2.952, 13.966, 5.963], [0.87, 6.886, 13.542], [7.295, 9.758, 1.133], [3.585, 0.146, 3.761], [8.086, 4.85, 4.97], [12.714, 6.973, 14.046]], "Te": [[2.138, 5.479, 1.015], [8.928, 1.362, 8.87], [12.266, 3.69, 9.521], [5.39, 7.83, 7.94], [3.447, 1.942, 7.068], [12.268, 9.283, 0.746], [11.849, 8.354, 6.521], [8.261, 5.482, 10.228], [12.053, 5.375, 1.695], [12.137, 11.412, 4.291], [5.439, 0.411, 10.191], [5.104, 8.952, 2.105], [0.588, 12.824, 1.587], [7.494, 7.306, 4.966], [6.546, 8.142, 11.933], [6.951, 11.328, 9.288], [9.097, 11.578, 12.487], [9.399, 0.429, 4.706], [14.083, 2.257, 13.748], [5.701, 4.808, 2.078], [8.217, 11.662, 2.502], [6.757, 3.727, 12.013], [3.137, 12.237, 2.453], [3.493, 1.31, 13.564], [12.015, 13.655, 11.146], [0.014, 8.795, 2.683], [2.846, 6.461, 5.72], [8.196, 3.777, 2.704], [2.077, 9.111, 13.58], [10.014, 2.969, 12.852], [4.32, 4.486, 10.968], [1.104, 5.959, 11.249], [1.22, 1.894, 9.849], [1.982, 9.057, 5.378], [2.731, 2.316, 2.838], [6.024, 0.594, 3.961], [11.312, 6.472, 12.041], [8.332, 11.13, 6.885], [7.479, 0.806, 0.076], [6.264, 3.982, 6.54], [9.279, 7.824, 8.863], [8.7, 7.671, 1.162], [11.352, 13.584, 0.846], [13.028, 10.033, 10.628], [10.531, 12.176, 8.168], [0.511, 13.566, 5.9], [0.602, 5.03, 4.984], [4.327, 12.092, 6.861], [12.989, 1.942, 3.685], [3.076, 9.053, 9.531], [4.806, 11.55, 13.015], [13.493, 6.789, 8.007], [1.809, 12.666, 11.679], [12.869, 1.968, 7.431], [10.262, 4.568, 6.239]]}}, "structure_relaxed_by_dft": {"cubic_cell_side_angstrom": 14.185, "positions_angstrom": {"Ga": [[10.603, 1.714, 6.81], [11.127, 2.189, 10.624], [0.178, 6.009, 2.619], [13.182, 7.596, 10.409]], "Ge": [[11.882, 2.627, 0.612], [0.237, 13.663, 10.013], [8.487, 4.04, 8.3], [6.337, 1.16, 6.403], [12.208, 11.161, 6.984], [0.242, 12.048, 7.902], [11.322, 13.783, 3.526], [3.564, 1.934, 11.064], [5.748, 14.009, 12.442], [2.214, 10.477, 7.501], [1.149, 10.219, 11.663], [0.602, 1.089, 1.76]], "Si": [[7.025, 10.081, 13.09], [6.83, 8.724, 9.512], [8.967, 12.606, 0.332], [6.65, 6.92, 2.689], [3.02, 13.927, 5.905], [0.821, 6.925, 13.559], [7.151, 9.507, 1.141], [3.694, 0.201, 3.725], [8.26, 4.922, 5.051], [12.641, 6.998, 13.977]], "Te": [[2.047, 5.382, 0.92], [9.019, 1.551, 8.995], [12.416, 3.94, 9.217], [4.913, 7.655, 8.23], [3.76, 1.768, 7.152], [12.058, 9.144, 0.957], [11.777, 8.614, 6.478], [8.047, 5.588, 10.319], [11.977, 5.282, 1.573], [12.001, 11.407, 4.363], [5.249, 0.336, 9.896], [4.997, 8.742, 2.191], [0.836, 12.665, 1.74], [7.555, 7.335, 5.042], [6.384, 7.964, 11.922], [6.743, 11.244, 9.483], [9.37, 10.894, 12.696], [9.331, 0.378, 5.001], [0.01, 2.092, 13.636], [5.74, 4.592, 2.369], [7.736, 11.67, 2.322], [6.724, 3.64, 12.021], [3.57, 12.503, 2.076], [3.873, 1.256, 13.56], [12.024, 13.972, 11.142], [0.011, 8.711, 2.727], [2.597, 6.235, 5.726], [8.365, 3.874, 2.777], [1.733, 9.259, 14.008], [10.415, 3.612, 12.743], [4.311, 4.413, 10.959], [1.141, 6.265, 11.198], [1.22, 1.922, 9.968], [2.421, 8.933, 5.296], [2.571, 2.285, 2.902], [6.084, 0.811, 3.741], [11.178, 6.647, 11.917], [8.028, 11.585, 7.068], [8.012, 0.575, 13.605], [6.442, 3.961, 6.567], [8.986, 7.909, 8.578], [8.58, 7.429, 1.162], [11.308, 13.384, 0.915], [12.878, 10.162, 10.901], [10.359, 12.31, 8.401], [0.577, 13.486, 5.749], [0.247, 5.018, 4.999], [4.253, 11.902, 6.644], [12.878, 1.712, 3.492], [3.128, 9.31, 9.644], [5.026, 11.502, 12.658], [13.645, 7.263, 7.911], [1.685, 12.724, 11.958], [13.128, 1.945, 7.398], [10.368, 4.573, 6.461]]}}, "run_times": ["a learned potential's quench at 0.5 K/ps in LAMMPS, 4 melts to a run, 4 runs (400 atoms): 4,419 to 5,555 s each on 4 vCPUs (AMD EPYC).", "a learned potential's quench of 6 small cells in LAMMPS (81 atoms): 201 s on 4 vCPUs (AMD EPYC).", "r²SCAN-D3 relaxation, 6 runs (79 to 81 atoms): 110 to 1,562 s each on 16 vCPUs (AMD EPYC, Intel Xeon).", "r²SCAN-D3 single point, 6 runs (79 to 81 atoms): 10 to 27 s each on 16 vCPUs (AMD EPYC, Intel Xeon).", "HSE06 single point, 6 runs (79 to 81 atoms): 26 to 65 s each on 16 vCPUs (AMD EPYC)."]}